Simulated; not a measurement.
{"material": "Ibam Ba₂ZnBi₂(010) on 4H SiC(11-20)", "family": "junctions of semiconductors and insulators", "design": {"substrate": "SiC 4H", "film": "Ba2ZnBi2", "fit": 1}, "method": "One abrupt interface between two stoichiometric slabs in vacuum, at 0 K, with the film strained to the substrate. Indices are on the axes of each space group's standard setting. Each crystal was relaxed beforehand in r²SCAN+rVV10 in VASP. The learned potential PET-MAD ranked its faces and endings, and with D3 chose the arrangement, and but for magnetic metals and some other magnets set the film's thinning and inner displacements and each slab's far face, which DFT holds as they are. r²SCAN+rVV10 in our DFT code (PAW, 480 eV, dipole correction) relaxed up to 6 Å on each side of the interface, and the same atoms of each slab alone, for up to three pairs of endings. The values are those of the pair with the highest work of separation less the cost of its two cuts, which is the potential's less what the bare slabs gain in DFT. Band edges are those of the unstrained bulk crystals in HSE06, plus any spin–orbit shift from r²SCAN in VASP, lined up by the atoms' potentials in each slab's middle, and followed to the interface along any field there.", "check_against_measurements": {"summary": "The valence offsets were compared with published measurements on 103 pairs, whatever face was measured, and the conduction offsets on 40, many of them derived from measured gaps. They were 0.91 and 0.93 eV off (root mean square). Half of the valence offsets were within 0.38 eV, but 19 missed by over 1 eV, and the worst by 3.9 eV. Sorted afterwards, those with a face that is said to be made neutral by a partly filled plane, or with a warning of a field, did no better than predicting no change, and those with a gap of over 6 eV were about 1.2 eV off. The work and the dipole are unchecked. About a fifth of the library was added after this comparison: most of its magnets, ordered alloys and semimetals, every crystal of over 24 atoms, and those with Pr, Nd or a noble gas.", "properties": {"valence offset": {"bar": "missed, with a mean error in a change of 0.92 eV, against a bar of 0.35 and 1.76 for predicting no change", "least_change_taken_as_resolved": "0.95 eV"}, "conduction offset": {"bar": "missed, with a mean error in a change of 0.70 eV, against a bar of 0.35 and 1.42 for predicting no change", "least_change_taken_as_resolved": "0.95 eV"}}}, "known_limit": "Our DFT code often warns that a k-mesh, which is shifted off Γ, lacks the crystal's symmetry. For 107 bulk crystals with that warning, the HSE06 gaps were within 0.1 eV of VASP's. Its effect on the slabs is untested.", "warnings": ["Spin–orbit coupling may close or invert Ba₂ZnBi₂'s gap, which these edges don't allow for, so they may be out by a few tenths of an eV.", "Nothing tests how far the two crystals would react in time, or whether this interface could be grown. Other faces, endings or oxygen contents can give very different values."], "substrate": {"formula": "SiC", "space_group": "P6_3mc (4H)", "lattice_lengths_A": [3.074, 3.074, 10.063], "face": "(11-20)", "cells_in_the_ending": 1, "outer_planes_before_relaxing": "Si₄C₄, Si₄C₄ at 1.5 Å", "on_the_relaxed_bare_face": "each element's outermost atom lies at a depth of 0.0 Å for C and 0.2 Å for Si", "hse06_gap_eV": 3.14, "r2scan_rvv10_gap_without_spin_orbit_coupling_eV": 2.57, "spin_orbit_coupling_included": false, "bare_ionisation_energy_eV": 6.57, "bare_electron_affinity_eV": 3.43}, "film": {"formula": "Ba2ZnBi2", "space_group": "Ibam", "lattice_lengths_A": [7.304, 14.387, 7.094], "face": "(010)", "cells_in_the_ending": 1, "outer_planes_before_relaxing": "Ba₂, Bi₂ at 0.3 Å, Zn₂ at 1.9 Å", "on_the_relaxed_bare_face": "each element's outermost atom lies at a depth of 0.0 Å for Ba, 0.2 Å for Bi and 1.8 Å for Zn", "note": "The lattice lengths are the unstrained crystal's, and the bare levels the strained film's.", "hse06_gap_eV": 0.03, "r2scan_rvv10_gap_without_spin_orbit_coupling_eV": 0.37, "spin_orbit_coupling_included": true, "bare_ionisation_energy_eV": 2.64, "bare_electron_affinity_eV": 2.61}, "fit": "2 cells of Ba₂ZnBi₂(010) on 2 of SiC(11-20), with [10-1] along [0001], in 107.2 Å² and 272 atoms; the film is strained by +5.0% and −1.5% in the plane and −0.6% along its normal", "values": {"valence_offset_eV": 1.96, "conduction_offset_eV": -1.15, "work_of_separation_J_per_m2": 1.14, "shortest_distance_across_A": 2.77, "interface_dipole_eV": -1.98, "alignment": "straddling (type I), with the lower conduction edge in Ba₂ZnBi₂ and the higher valence edge in Ba₂ZnBi₂"}, "standard_errors": {}, "definitions": {"valence_offset_eV": "The film's valence edge less the substrate's.", "conduction_offset_eV": "The film's conduction edge less the substrate's.", "work_of_separation_J_per_m2": "The energy to part the interface into two relaxed slabs, with the film still strained.", "shortest_distance_across_A": "The shortest distance between an atom of the substrate and one of the film.", "interface_dipole_eV": "How far joining raises the film's levels against the substrate's, from where a common vacuum level puts them."}, "search": ["the learned potential PET-MAD, with D3's dispersion, relaxed 32 placings, and has a work of separation of 1.06 J/m² for this one", "SiC ends, before relaxing and in one cell of its face, in Si₄C₄, Si₄C₄ at 1.5 Å", "Ba₂ZnBi₂ ends, before relaxing and in one cell of its face, in Ba₂, Bi₂ at 0.3 Å, Zn₂ at 1.9 Å"], "other_endings": [], "bonding": "shortest distance across 2.77 Å (Bi–Si, the film's atom first); contacts within 1.17 times their covalent radii and 0.7 Å of both atoms' shortest: Bi–Si 3.7 per nm² at 2.77–2.87 Å, Ba–C 7.5 per nm² at 2.99–3.30 Å, Ba–Si 6.5 per nm² at 3.05–3.46 Å", "structure": {"cell_A": [[0.0, 10.063, 0.0], [-10.649, 0.0, 0.0], [0.0, 0.0, 57.6]], "symbols": "Si Si Si Si C C C C Si Si Si Si C C C C Si Si Si Si C C C C Si Si Si Si C C C C Si Si Si Si C C C C Si Si Si Si C C C C Si Si Si Si C C C C Si Si Si Si C C C C Si Si Si Si C C C C Si Si Si Si C C C C Si Si Si Si C C C C Si Si Si Si C C C C Si Si Si Si C C C C Si Si Si Si C C C C Si Si Si Si C C C C Si Si Si Si C C C C Si Si Si Si C C C C Si Si Si Si C C C C Si Si Si Si C C C C Si Si Si Si C C C C Si Si Si Si C C C C Si Si Si Si C C C C Si Si Si Si C C C C Si Si Si Si C C C C Ba Ba Bi Bi Zn Zn Bi Bi Ba Ba Ba Ba Bi Bi Zn Zn Bi Bi Ba Ba Ba Ba Bi Bi Zn Zn Bi Bi Ba Ba Ba Ba Bi Bi Zn Zn Bi Bi Ba Ba Ba Ba Bi Bi Zn Zn Bi Bi Ba Ba Ba Ba Bi Bi Zn Zn Bi Bi Ba Ba Ba Ba Bi Bi Zn Zn Bi Bi Ba Ba Ba Ba Bi Bi Zn Zn Bi Bi Ba Ba", "substrate_atoms": 192, "positions_from_the_learned_potential_A": [[-2.47, 0.12, 6.81], [-2.86, 5.15, 6.81], [-4.24, 2.62, 6.84], [-1.08, 7.65, 6.84], [-2.68, 1.85, 6.57], [-2.65, 6.88, 6.57], [-4.42, 4.35, 6.65], [-0.91, 9.38, 6.65], [-5.31, 10.05, 8.09], [-5.35, 5.02, 8.08], [-1.78, 2.51, 8.06], [-3.55, 7.54, 8.06], [-5.35, 1.87, 8.1], [-5.3, 6.9, 8.1], [-1.77, 4.39, 8.1], [-3.56, 9.42, 8.1], [-2.65, 10.06, 9.67], [-2.68, 5.03, 9.67], [-4.44, 2.52, 9.67], [-0.89, 7.55, 9.67], [-2.66, 1.89, 9.64], [-2.67, 6.92, 9.64], [-4.45, 4.41, 9.65], [-0.87, 9.44, 9.66], [-5.32, 10.06, 11.19], [-5.33, 5.03, 11.19], [-1.78, 2.51, 11.19], [-3.55, 7.54, 11.19], [-5.33, 1.88, 11.19], [-5.32, 6.91, 11.19], [-1.78, 4.41, 11.19], [-3.55, 9.44, 11.19], [-2.66, 10.06, 12.73], [-2.66, 5.03, 12.73], [-4.44, 2.52, 12.73], [-0.89, 7.55, 12.73], [-2.66, 1.88, 12.73], [-2.66, 6.92, 12.73], [-4.44, 4.41, 12.73], [-0.89, 9.44, 12.73], [-5.32, 10.06, 14.26], [-5.32, 5.03, 14.26], [-1.77, 2.52, 14.26], [-3.55, 7.55, 14.26], [-5.32, 1.88, 14.26], [-5.32, 6.92, 14.26], [-1.77, 4.41, 14.26], [-3.55, 9.44, 14.26], [-2.66, 10.06, 15.8], [-2.66, 5.03, 15.8], [-4.44, 2.52, 15.8], [-0.89, 7.55, 15.8], [-2.66, 1.88, 15.8], [-2.66, 6.92, 15.8], [-4.44, 4.41, 15.8], [-0.89, 9.44, 15.8], [-5.32, 10.06, 17.34], [-5.32, 5.03, 17.34], [-1.77, 2.52, 17.34], [-3.55, 7.55, 17.34], [-5.32, 1.88, 17.34], [-5.32, 6.92, 17.34], [-1.77, 4.41, 17.34], [-3.55, 9.44, 17.34], [-2.66, 10.06, 18.87], [-2.67, 5.02, 18.87], [-4.43, 2.51, 18.88], [-0.89, 7.55, 18.88], [-2.66, 1.88, 18.87], [-2.66, 6.91, 18.86], [-4.44, 4.41, 18.89], [-0.88, 9.44, 18.89], [-5.31, 10.06, 20.43], [-5.33, 5.02, 20.43], [-1.76, 2.52, 20.38], [-3.56, 7.55, 20.37], [-5.31, 1.88, 20.42], [-5.33, 6.91, 20.41], [-1.79, 4.41, 20.4], [-3.53, 9.44, 20.42], [-2.64, 10.05, 21.99], [-2.69, 5.02, 21.96], [-4.4, 2.5, 21.99], [-0.91, 7.54, 22.0], [-2.64, 1.86, 21.96], [-2.67, 6.9, 21.95], [-4.44, 4.38, 21.99], [-0.88, 9.42, 22.02], [-5.3, 0.0, 23.51], [-5.37, 5.07, 23.51], [-1.5, 2.67, 23.17], [-3.85, 7.7, 23.11], [-5.3, 1.83, 23.5], [-5.38, 6.88, 23.47], [-1.77, 4.39, 23.4], [-3.58, 9.41, 23.45], [-7.8, 0.12, 6.81], [-8.18, 5.15, 6.81], [-9.57, 2.62, 6.84], [-6.41, 7.65, 6.84], [-8.0, 1.85, 6.57], [-7.97, 6.88, 6.57], [-9.75, 4.35, 6.65], [-6.23, 9.38, 6.65], [-10.63, 10.05, 8.09], [-0.02, 5.02, 8.08], [-7.1, 2.51, 8.06], [-8.87, 7.54, 8.06], [-0.02, 1.87, 8.1], [-10.63, 6.9, 8.1], [-7.1, 4.39, 8.1], [-8.88, 9.42, 8.1], [-7.98, 10.06, 9.67], [-8.0, 5.03, 9.67], [-9.76, 2.52, 9.67], [-6.21, 7.55, 9.67], [-7.98, 1.89, 9.64], [-7.99, 6.92, 9.64], [-9.78, 4.41, 9.65], [-6.2, 9.44, 9.66], [-10.65, 10.06, 11.19], [-0.0, 5.03, 11.19], [-7.1, 2.51, 11.19], [-8.87, 7.54, 11.19], [-0.0, 1.88, 11.19], [-10.65, 6.91, 11.19], [-7.1, 4.41, 11.19], [-8.87, 9.44, 11.19], [-7.99, 10.06, 12.73], [-7.99, 5.03, 12.73], [-9.76, 2.52, 12.73], [-6.21, 7.55, 12.73], [-7.99, 1.88, 12.73], [-7.99, 6.92, 12.73], [-9.76, 4.41, 12.73], [-6.21, 9.44, 12.73], [-10.65, 10.06, 14.26], [-10.65, 5.03, 14.26], [-7.1, 2.52, 14.26], [-8.87, 7.55, 14.26], [-10.65, 1.88, 14.26], [-10.65, 6.92, 14.26], [-7.1, 4.41, 14.26], [-8.87, 9.44, 14.26], [-7.99, 10.06, 15.8], [-7.99, 5.03, 15.8], [-9.76, 2.52, 15.8], [-6.21, 7.55, 15.8], [-7.99, 1.88, 15.8], [-7.99, 6.92, 15.8], [-9.76, 4.41, 15.8], [-6.21, 9.44, 15.8], [-10.65, 10.06, 17.34], [-10.65, 5.03, 17.34], [-7.1, 2.52, 17.34], [-8.87, 7.55, 17.34], [-10.65, 1.88, 17.34], [-10.65, 6.92, 17.34], [-7.1, 4.41, 17.34], [-8.87, 9.44, 17.34], [-7.98, 10.06, 18.87], [-7.99, 5.02, 18.87], [-9.76, 2.51, 18.88], [-6.21, 7.54, 18.87], [-7.99, 1.88, 18.86], [-7.99, 6.91, 18.86], [-9.77, 4.41, 18.89], [-6.21, 9.44, 18.88], [-10.64, 10.05, 20.44], [-0.01, 5.02, 20.44], [-7.08, 2.52, 20.36], [-8.89, 7.55, 20.36], [-10.64, 1.88, 20.42], [-0.02, 6.92, 20.43], [-7.11, 4.41, 20.41], [-8.87, 9.44, 20.4], [-7.96, 10.05, 21.95], [-8.01, 5.02, 21.97], [-9.74, 2.51, 21.98], [-6.25, 7.53, 21.97], [-7.97, 1.87, 21.93], [-8.0, 6.9, 21.93], [-9.76, 4.39, 22.0], [-6.22, 9.41, 21.97], [-10.56, 0.06, 23.54], [-0.07, 5.04, 23.53], [-6.8, 2.68, 23.07], [-9.14, 7.71, 23.12], [-10.59, 1.87, 23.49], [-0.01, 6.87, 23.52], [-7.08, 4.38, 23.44], [-8.87, 9.42, 23.4], [-5.19, 4.54, 51.03], [-5.51, 9.2, 51.03], [-8.29, 6.7, 50.78], [-7.74, 2.02, 50.78], [-5.35, 1.84, 49.09], [-8.01, 4.36, 49.18], [-5.09, 9.55, 47.56], [-5.62, 4.19, 47.56], [-8.23, 1.61, 47.22], [-7.8, 7.1, 47.21], [-5.14, 9.62, 43.93], [-5.57, 4.12, 43.92], [-8.28, 1.66, 43.61], [-7.75, 7.05, 43.61], [-0.03, 1.84, 41.96], [-8.01, 9.38, 42.03], [-5.09, 4.53, 40.39], [-5.62, 9.21, 40.39], [-8.23, 6.64, 40.07], [-7.8, 2.07, 40.07], [-5.14, 4.58, 36.78], [-5.57, 9.16, 36.78], [-8.28, 6.69, 36.46], [-7.75, 2.01, 36.46], [-5.35, 1.84, 34.81], [-8.01, 4.35, 34.88], [-5.09, 9.56, 33.24], [-5.62, 4.18, 33.24], [-8.23, 1.61, 32.92], [-7.8, 7.1, 32.92], [-5.17, 9.61, 29.64], [-5.58, 4.11, 29.61], [-8.39, 1.6, 29.27], [-7.65, 7.02, 29.25], [-0.22, 1.83, 27.65], [-8.15, 9.29, 27.73], [-4.91, 4.41, 26.15], [-5.79, 9.27, 26.19], [-7.79, 6.45, 25.66], [-8.26, 1.75, 25.59], [-10.52, 9.57, 51.03], [-0.18, 4.17, 51.03], [-2.96, 1.67, 50.78], [-2.42, 7.05, 50.78], [-0.03, 6.87, 49.09], [-2.69, 9.39, 49.18], [-10.41, 4.52, 47.56], [-0.3, 9.22, 47.56], [-2.91, 6.64, 47.22], [-2.48, 2.07, 47.21], [-10.46, 4.58, 43.93], [-0.24, 9.16, 43.92], [-2.96, 6.69, 43.61], [-2.43, 2.01, 43.61], [-5.35, 6.87, 41.96], [-2.69, 4.35, 42.03], [-10.41, 9.56, 40.39], [-0.3, 4.18, 40.39], [-2.91, 1.61, 40.07], [-2.48, 7.1, 40.07], [-10.46, 9.62, 36.78], [-0.24, 4.12, 36.78], [-2.96, 1.66, 36.46], [-2.43, 7.05, 36.46], [-0.03, 6.87, 34.81], [-2.69, 9.38, 34.88], [-10.41, 4.53, 33.24], [-0.3, 9.21, 33.24], [-2.91, 6.64, 32.92], [-2.48, 2.07, 32.92], [-10.36, 4.6, 29.71], [-0.31, 9.16, 29.7], [-2.9, 6.66, 29.27], [-2.48, 2.05, 29.32], [-5.12, 6.84, 27.58], [-2.5, 4.3, 27.7], [-0.16, 9.48, 26.25], [-10.53, 4.31, 26.3], [-3.15, 1.44, 25.69], [-2.2, 6.8, 25.59]], "relaxed_positions_A": [[-2.47, 0.12, 6.81], [-2.86, 5.15, 6.81], [-4.24, 2.62, 6.84], [-1.08, 7.65, 6.84], [-2.68, 1.85, 6.57], [-2.65, 6.88, 6.57], [-4.42, 4.35, 6.65], [-0.91, 9.38, 6.65], [-5.31, 10.05, 8.09], [-5.35, 5.02, 8.08], [-1.78, 2.51, 8.06], [-3.55, 7.54, 8.06], [-5.35, 1.87, 8.1], [-5.3, 6.9, 8.1], [-1.77, 4.39, 8.1], [-3.56, 9.42, 8.1], [-2.65, 10.06, 9.67], [-2.68, 5.03, 9.67], [-4.44, 2.52, 9.67], [-0.89, 7.55, 9.67], [-2.66, 1.89, 9.64], [-2.67, 6.92, 9.64], [-4.45, 4.41, 9.65], [-0.87, 9.44, 9.66], [-5.32, 10.06, 11.19], [-5.33, 5.03, 11.19], [-1.78, 2.51, 11.19], [-3.55, 7.54, 11.19], [-5.33, 1.88, 11.19], [-5.32, 6.91, 11.19], [-1.78, 4.41, 11.19], [-3.55, 9.44, 11.19], [-2.66, 10.06, 12.73], [-2.66, 5.03, 12.73], [-4.44, 2.52, 12.73], [-0.89, 7.55, 12.73], [-2.66, 1.88, 12.73], [-2.66, 6.92, 12.73], [-4.44, 4.41, 12.73], [-0.89, 9.44, 12.73], [-5.32, 10.06, 14.26], [-5.32, 5.03, 14.26], [-1.77, 2.52, 14.26], [-3.55, 7.55, 14.26], [-5.32, 1.88, 14.26], [-5.32, 6.92, 14.26], [-1.77, 4.41, 14.26], [-3.55, 9.44, 14.26], [-2.66, 10.06, 15.8], [-2.66, 5.03, 15.8], [-4.44, 2.52, 15.8], [-0.89, 7.55, 15.8], [-2.66, 1.88, 15.8], [-2.66, 6.92, 15.8], [-4.44, 4.41, 15.8], [-0.89, 9.44, 15.8], [-5.32, 10.06, 17.34], [-5.32, 5.03, 17.34], [-1.77, 2.52, 17.34], [-3.55, 7.55, 17.34], [-5.32, 1.88, 17.34], [-5.32, 6.92, 17.34], [-1.77, 4.41, 17.34], [-3.55, 9.44, 17.34], [-2.66, 10.06, 18.88], [-2.66, 5.02, 18.87], [-4.43, 2.51, 18.88], [-0.89, 7.54, 18.88], [-2.66, 1.88, 18.87], [-2.66, 6.91, 18.87], [-4.44, 4.4, 18.89], [-0.88, 9.44, 18.89], [-5.31, 10.06, 20.43], [-5.33, 5.03, 20.43], [-1.76, 2.52, 20.39], [-3.56, 7.55, 20.38], [-5.31, 1.88, 20.42], [-5.34, 6.91, 20.42], [-1.79, 4.41, 20.4], [-3.54, 9.44, 20.41], [-2.65, 10.04, 21.99], [-2.69, 5.01, 21.96], [-4.41, 2.5, 22.01], [-0.9, 7.54, 22.02], [-2.65, 1.86, 21.96], [-2.67, 6.89, 21.96], [-4.44, 4.38, 21.99], [-0.89, 9.42, 22.02], [-5.3, -0.0, 23.51], [-5.36, 5.07, 23.5], [-1.52, 2.66, 23.19], [-3.84, 7.69, 23.14], [-5.31, 1.84, 23.53], [-5.37, 6.89, 23.49], [-1.77, 4.38, 23.41], [-3.58, 9.4, 23.45], [-7.8, 0.12, 6.81], [-8.18, 5.15, 6.81], [-9.57, 2.62, 6.84], [-6.41, 7.65, 6.84], [-8.0, 1.85, 6.57], [-7.97, 6.88, 6.57], [-9.75, 4.35, 6.65], [-6.23, 9.38, 6.65], [-10.63, 10.05, 8.09], [-0.02, 5.02, 8.08], [-7.1, 2.51, 8.06], [-8.87, 7.54, 8.06], [-0.02, 1.87, 8.1], [-10.63, 6.9, 8.1], [-7.1, 4.39, 8.1], [-8.88, 9.42, 8.1], [-7.98, 10.06, 9.67], [-8.0, 5.03, 9.67], [-9.76, 2.52, 9.67], [-6.21, 7.55, 9.67], [-7.98, 1.89, 9.64], [-7.99, 6.92, 9.64], [-9.78, 4.41, 9.65], [-6.2, 9.44, 9.66], [-10.65, 10.06, 11.19], [-0.0, 5.03, 11.19], [-7.1, 2.51, 11.19], [-8.87, 7.54, 11.19], [-0.0, 1.88, 11.19], [-10.65, 6.91, 11.19], [-7.1, 4.41, 11.19], [-8.87, 9.44, 11.19], [-7.99, 10.06, 12.73], [-7.99, 5.03, 12.73], [-9.76, 2.52, 12.73], [-6.21, 7.55, 12.73], [-7.99, 1.88, 12.73], [-7.99, 6.92, 12.73], [-9.76, 4.41, 12.73], [-6.21, 9.44, 12.73], [-10.65, 10.06, 14.26], [-10.65, 5.03, 14.26], [-7.1, 2.52, 14.26], [-8.87, 7.55, 14.26], [-10.65, 1.88, 14.26], [-10.65, 6.92, 14.26], [-7.1, 4.41, 14.26], [-8.87, 9.44, 14.26], [-7.99, 10.06, 15.8], [-7.99, 5.03, 15.8], [-9.76, 2.52, 15.8], [-6.21, 7.55, 15.8], [-7.99, 1.88, 15.8], [-7.99, 6.92, 15.8], [-9.76, 4.41, 15.8], [-6.21, 9.44, 15.8], [-10.65, 10.06, 17.34], [-10.65, 5.03, 17.34], [-7.1, 2.52, 17.34], [-8.87, 7.55, 17.34], [-10.65, 1.88, 17.34], [-10.65, 6.92, 17.34], [-7.1, 4.41, 17.34], [-8.87, 9.44, 17.34], [-7.98, 10.06, 18.87], [-7.99, 5.03, 18.87], [-9.76, 2.51, 18.88], [-6.21, 7.54, 18.88], [-7.99, 1.88, 18.87], [-7.99, 6.91, 18.87], [-9.77, 4.41, 18.89], [-6.21, 9.44, 18.89], [-10.64, 10.06, 20.45], [-0.01, 5.03, 20.44], [-7.08, 2.52, 20.37], [-8.89, 7.55, 20.38], [-10.63, 1.89, 20.42], [-0.02, 6.92, 20.43], [-7.11, 4.41, 20.4], [-8.87, 9.44, 20.4], [-7.96, 10.05, 21.95], [-8.0, 5.01, 21.97], [-9.75, 2.51, 22.0], [-6.24, 7.54, 21.99], [-7.98, 1.87, 21.94], [-8.0, 6.89, 21.94], [-9.76, 4.39, 22.0], [-6.22, 9.42, 21.98], [-10.57, 0.05, 23.54], [-0.07, 5.04, 23.53], [-6.82, 2.67, 23.11], [-9.12, 7.7, 23.15], [-10.6, 1.87, 23.51], [-0.01, 6.88, 23.55], [-7.08, 4.38, 23.43], [-8.88, 9.42, 23.4], [-5.19, 4.55, 51.02], [-5.5, 9.22, 51.01], [-8.28, 6.71, 50.76], [-7.74, 2.03, 50.76], [-5.35, 1.86, 49.08], [-8.01, 4.38, 49.16], [-5.09, 9.57, 47.54], [-5.62, 4.2, 47.54], [-8.23, 1.62, 47.2], [-7.8, 7.12, 47.2], [-5.13, 9.63, 43.91], [-5.57, 4.14, 43.91], [-8.28, 1.68, 43.59], [-7.75, 7.06, 43.59], [-0.02, 1.85, 41.94], [-8.01, 9.4, 42.01], [-5.09, 4.54, 40.37], [-5.62, 9.23, 40.37], [-8.23, 6.65, 40.05], [-7.8, 2.08, 40.05], [-5.13, 4.6, 36.76], [-5.57, 9.17, 36.76], [-8.28, 6.71, 36.44], [-7.75, 2.03, 36.44], [-5.35, 1.85, 34.8], [-8.01, 4.37, 34.86], [-5.09, 9.58, 33.22], [-5.62, 4.2, 33.22], [-8.23, 1.62, 32.9], [-7.8, 7.12, 32.9], [-5.18, 9.59, 29.62], [-5.55, 4.09, 29.59], [-8.37, 1.61, 29.26], [-7.64, 7.0, 29.25], [-0.23, 1.86, 27.66], [-8.15, 9.28, 27.74], [-4.89, 4.41, 26.15], [-5.8, 9.3, 26.19], [-7.72, 6.42, 25.65], [-8.29, 1.74, 25.61], [-10.51, 9.59, 51.02], [-0.18, 4.19, 51.01], [-2.96, 1.68, 50.76], [-2.42, 7.07, 50.76], [-0.02, 6.89, 49.08], [-2.68, 9.41, 49.16], [-10.41, 4.54, 47.54], [-0.29, 9.24, 47.54], [-2.9, 6.65, 47.2], [-2.47, 2.08, 47.2], [-10.46, 4.6, 43.91], [-0.24, 9.17, 43.91], [-2.96, 6.71, 43.59], [-2.42, 2.03, 43.59], [-5.35, 6.88, 41.94], [-2.69, 4.37, 42.01], [-10.41, 9.58, 40.37], [-0.3, 4.2, 40.37], [-2.9, 1.62, 40.05], [-2.47, 7.12, 40.05], [-10.46, 9.63, 36.76], [-0.24, 4.14, 36.76], [-2.96, 1.68, 36.44], [-2.42, 7.06, 36.44], [-0.02, 6.88, 34.8], [-2.69, 9.4, 34.86], [-10.41, 4.54, 33.22], [-0.3, 9.23, 33.22], [-2.9, 6.65, 32.9], [-2.47, 2.08, 32.9], [-10.38, 4.59, 29.69], [-0.3, 9.18, 29.67], [-2.85, 6.65, 29.28], [-2.52, 2.01, 29.33], [-5.11, 6.84, 27.6], [-2.51, 4.28, 27.72], [-0.17, 9.51, 26.26], [-10.5, 4.36, 26.31], [-3.16, 1.43, 25.7], [-2.17, 6.8, 25.62]], "largest_force_eV_per_A": 0.039}, "run_times": ["structure search with the learned potential PET-MAD and D3 (272 atoms): 1,249 s on 16 vCPUs (AMD EPYC).", "r²SCAN+rVV10 potentials and edges of a bulk crystal in our DFT code, 2 runs (8 to 10 atoms): 9 to 13 s each on 16 vCPUs (AMD EPYC).", "HSE06 band edges of a bulk crystal in our DFT code, 2 runs (8 to 10 atoms): 6 to 21 s each on 16 vCPUs (AMD EPYC).", "r²SCAN+rVV10 relaxation of a slab in our DFT code, 3 runs (80 to 272 atoms): 101 to 974 s each on 16 vCPUs (AMD EPYC).", "r²SCAN+rVV10 single point of a slab in our DFT code, 3 runs (80 to 272 atoms): 60 to 381 s each on 16 vCPUs (AMD EPYC)."]}